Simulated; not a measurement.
{"formula": "Hf2NiPd", "space_group": "C2/m", "property": "Bader charges", "method": {"name": "r²SCAN, with Bader's analysis of the density", "program": "our DFT code", "known_error": "In our tests on over 100 crystals, our DFT code's and VASP's mean charges of an element differed by 0.01 e in the median, and by about 0.3 e at most, in perchlorates, where our DFT code's match a calculation with all the electrons."}, "notes": ["A Bader charge is not an oxidation state: in a salt it's usually smaller, and in an alloy it also counts how the atoms share the space.", "Our own script averages the atoms' charges, and gives any maximum of the density on a bond between two like atoms of a non-metal or metalloid to those atoms.", "Electrons between the atoms, as in an electride, count as an atom's unless the density has a maximum there.", "The values leave out spin–orbit coupling."], "structure": {"cell": {"a": 12.927, "b": 3.284, "c": 8.405, "beta": 129.33}, "sites": [["Hf", "4i", 0.1372, 0, 0.244], ["Hf", "4i", 0.1422, 0, 0.783], ["Ni", "4i", 0.4165, 0, 0.0394], ["Pd", "4i", 0.41, 0, 0.5404]], "relaxed_in": "r²SCAN", "starting_structure": "a guess, made by putting other elements into another crystal's structure, and relaxing or resizing it with learned potentials"}, "values": {"mean_charges_e": {"Hf": 1.57, "Ni": -1.58, "Pd": -1.56}, "mean_basin_volumes_Å3": {"Hf": 14.3, "Ni": 18.1, "Pd": 22.3}}, "ground_state": {"method": "r²SCAN", "program": "our DFT code", "energy_above_hull_meV_per_atom": 0, "magnetic_order": "none"}, "run_times": {"this_property": ["Our DFT code, r²SCAN single point with Bader charges (8 atoms, 648 k-points): 25 s on 16 vCPUs (AMD EPYC)."]}}